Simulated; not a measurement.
{"material": "R-3m Bi₂Te₃(0001) on F-43m GaP(111)B", "family": "junctions of semiconductors and insulators", "design": {"substrate": "GaP", "film": "Bi2Te3", "fit": 1}, "method": "One abrupt interface between two stoichiometric slabs in vacuum, at 0 K, with the film strained to the substrate. Indices are on the axes of each space group's standard setting. Each crystal was relaxed beforehand in r²SCAN+rVV10 in VASP. The learned potential PET-MAD ranked its faces and endings, and with D3 chose the arrangement, and but for magnetic metals and some other magnets set the film's thinning and inner displacements and each slab's far face, which DFT holds as they are. r²SCAN+rVV10 in our DFT code (PAW, 480 eV, dipole correction) relaxed up to 6 Å on each side of the interface, and the same atoms of each slab alone, for up to three pairs of endings. The values are those of the pair with the highest work of separation less the cost of its two cuts, which is the potential's less what the bare slabs gain in DFT. Band edges are those of the unstrained bulk crystals in HSE06, plus any spin–orbit shift, lined up by the atoms' potentials in each slab's middle, and followed to the interface along any field there. The spin–orbit shifts of Bi₂Te₃ are HSE06's own, on that build. They're how far the whole zone's edges move, against the mean potential, when the coupling is turned on. The spin–orbit shifts of GaP are from r²SCAN in VASP.", "check_against_measurements": {"summary": "The valence offsets were compared with published measurements on 103 pairs, whatever face was measured, and the conduction offsets on 40, many of them derived from measured gaps. They were 0.91 and 0.93 eV off (root mean square). Half of the valence offsets were within 0.38 eV, but 19 missed by over 1 eV, and the worst by 3.9 eV. Sorted afterwards, those with a face that is said to be made neutral by a partly filled plane, or with a warning of a field, did no better than predicting no change, and those with a gap of over 6 eV were about 1.2 eV off. The work and the dipole are unchecked. About a fifth of the library was added after this comparison: most of its magnets, ordered alloys and semimetals, every crystal of over 24 atoms, and those with Pr, Nd or a noble gas.", "properties": {"valence offset": {"bar": "missed, with a mean error in a change of 0.92 eV, against a bar of 0.35 and 1.76 for predicting no change", "least_change_taken_as_resolved": "0.95 eV"}, "conduction offset": {"bar": "missed, with a mean error in a change of 0.70 eV, against a bar of 0.35 and 1.42 for predicting no change", "least_change_taken_as_resolved": "0.95 eV"}}}, "known_limit": "Our DFT code often warns that a k-mesh, which is shifted off Γ, lacks the crystal's symmetry. For 107 bulk crystals with that warning, the HSE06 gaps were within 0.1 eV of VASP's. Its effect on the slabs is untested.", "warnings": ["Nothing tests how far the two crystals would react in time, or whether this interface could be grown. Other faces, endings or oxygen contents can give very different values."], "caution": "Some of these results are doubtful; see the notes after them.", "substrate": {"formula": "GaP", "space_group": "F-43m", "lattice_lengths_A": [5.434, 5.434, 5.434], "face": "(111)B", "cells_in_the_ending": 4, "outer_planes_before_relaxing": "Ga, P₄ at 2.4 Å", "on_the_relaxed_bare_face": "each element's outermost atom lies at a depth of 0.0 Å for Ga and 0.9 Å for P", "hse06_gap_eV": 2.21, "r2scan_rvv10_gap_without_spin_orbit_coupling_eV": 1.79, "spin_orbit_coupling_included": true, "bare_ionisation_energy_eV": 5.19, "bare_electron_affinity_eV": 2.98}, "film": {"formula": "Bi2Te3", "space_group": "R-3m", "lattice_lengths_A": [4.393, 4.393, 31.582], "face": "(0001)", "cells_in_the_ending": 1, "outer_planes_before_relaxing": "Te, Bi at 1.7 Å", "on_the_relaxed_bare_face": "each element's outermost atom lies at a depth of 0.0 Å for Te and 1.7 Å for Bi", "note": "The lattice lengths are the unstrained crystal's, and the bare levels the strained film's.", "hse06_gap_eV": 0.08, "r2scan_rvv10_gap_without_spin_orbit_coupling_eV": 0.72, "spin_orbit_coupling_included": true, "bare_ionisation_energy_eV": 5.35, "bare_electron_affinity_eV": 5.27}, "fit": "3 cells of Bi₂Te₃(0001) on 4 of GaP(111)B, with [1-100] along [10-1], in 51.2 Å² and 109 atoms; the film is strained by +1.0% and +1.0% in the plane and −1.1% along its normal", "values": {"valence_offset_eV": null, "conduction_offset_eV": null, "work_of_separation_J_per_m2": 0.33, "shortest_distance_across_A": 2.7, "interface_dipole_eV": null, "alignment": null}, "standard_errors": {}, "definitions": {"valence_offset_eV": "The film's valence edge less the substrate's.", "conduction_offset_eV": "The film's conduction edge less the substrate's.", "work_of_separation_J_per_m2": "The energy to part the interface into two relaxed slabs, with the film still strained.", "shortest_distance_across_A": "The shortest distance between an atom of the substrate and one of the film.", "interface_dipole_eV": "How far joining raises the film's levels against the substrate's, from where a common vacuum level puts them."}, "search": ["the learned potential PET-MAD, with D3's dispersion, relaxed 32 placings of 2 pairs of endings, and has a work of separation of 0.42 J/m² for this one", "GaP(111)B is made neutral by a partly filled outer plane, and ends, before relaxing and in 4 cells of its face, in Ga, P₄ at 2.4 Å", "Bi₂Te₃ ends, before relaxing and in one cell of its face, in Te, Bi at 1.7 Å"], "other_endings": null, "bonding": "shortest distance across 2.70 Å (Te–Ga, the film's atom first); contacts within 1.17 times their covalent radii and 0.7 Å of both atoms' shortest: Te–Ga 3.9 per nm² at 2.70–2.76 Å", "structure": {"cell_A": [[7.685, 0.0, 0.0], [-3.843, 6.656, 0.0], [0.0, 0.0, 67.2]], "symbols": "Ga Ga Ga P P P P Ga Ga Ga Ga P P P P Ga Ga Ga Ga P P P P Ga Ga Ga Ga P P P P Ga Ga Ga Ga P P P P Ga Ga Ga Ga P P P P Ga Ga Ga Ga P P P P Ga Ga Ga Ga P P P P Ga Te Bi Te Bi Te Te Bi Te Bi Te Te Bi Te Bi Te Te Bi Te Bi Te Te Bi Te Bi Te Te Bi Te Bi Te Te Bi Te Bi Te Te Bi Te Bi Te Te Bi Te Bi Te", "substrate_atoms": 64, "positions_from_the_learned_potential_A": [[0.14, 4.36, 6.73], [1.92, 1.27, 6.74], [3.71, 4.36, 6.73], [4.05, 2.1, 6.83], [1.92, 5.79, 6.84], [-0.21, 2.1, 6.84], [-1.92, 5.55, 6.9], [1.92, 5.56, 9.23], [3.85, 2.22, 9.23], [-1.92, 5.55, 9.31], [-0.01, 2.22, 9.23], [5.77, 3.32, 10.05], [7.68, 0.01, 10.05], [1.92, 3.33, 10.04], [3.85, 0.01, 10.05], [-0.0, 0.0, 12.4], [-1.92, 3.33, 12.4], [3.84, 0.0, 12.4], [1.92, 3.33, 12.4], [0.0, 4.44, 13.18], [1.92, 1.11, 13.18], [3.84, 4.44, 13.18], [5.76, 1.11, 13.18], [1.92, 1.11, 15.53], [-0.0, 4.44, 15.53], [5.76, 1.11, 15.53], [3.84, 4.44, 15.53], [1.92, 5.55, 16.32], [3.84, 2.22, 16.32], [-1.92, 5.55, 16.32], [0.0, 2.22, 16.32], [3.84, 2.22, 18.67], [1.92, 5.55, 18.67], [-0.0, 2.22, 18.67], [-1.92, 5.55, 18.67], [-0.0, 0.0, 19.46], [-1.92, 3.33, 19.46], [3.84, 0.0, 19.46], [1.92, 3.33, 19.46], [-1.92, 3.33, 21.81], [-0.0, 0.0, 21.81], [1.92, 3.33, 21.81], [3.84, 0.0, 21.81], [1.92, 1.11, 22.59], [-0.0, 4.44, 22.59], [5.76, 1.11, 22.59], [3.84, 4.44, 22.59], [-0.02, 4.43, 24.95], [1.92, 1.11, 24.98], [3.87, 4.4, 24.96], [5.74, 1.15, 24.95], [3.82, 2.2, 25.86], [1.94, 5.55, 25.57], [-0.01, 2.22, 25.74], [-1.92, 5.54, 25.74], [2.07, 5.62, 27.86], [3.88, 2.23, 28.35], [-1.99, 5.52, 28.13], [-0.06, 2.19, 28.12], [-1.91, 3.34, 29.03], [-0.0, 0.01, 28.97], [1.85, 3.43, 28.83], [0.07, 6.53, 28.84], [0.91, 4.95, 30.41], [0.3, 5.77, 60.47], [-2.26, 5.77, 58.78], [-0.98, 3.55, 56.73], [0.3, 5.76, 54.72], [-2.26, 5.76, 53.02], [-0.98, 3.55, 50.04], [4.14, 3.55, 48.35], [-2.26, 5.76, 46.33], [-0.98, 3.54, 44.31], [4.14, 3.55, 42.62], [-2.26, 5.76, 39.64], [-0.98, 3.55, 37.94], [0.29, 5.84, 35.87], [-2.11, 5.75, 33.88], [-0.89, 3.61, 31.99], [0.3, 1.33, 60.47], [5.43, 1.33, 58.78], [2.86, 5.77, 56.73], [0.3, 1.33, 54.72], [5.42, 1.33, 53.02], [2.86, 5.76, 50.04], [0.3, 5.76, 48.35], [5.42, 1.33, 46.33], [2.86, 5.76, 44.31], [0.3, 5.76, 42.62], [5.42, 1.33, 39.64], [2.86, 5.76, 37.94], [0.3, 1.26, 35.92], [5.35, 1.3, 33.92], [2.77, 5.73, 32.2], [4.14, 3.55, 60.47], [1.58, 3.55, 58.78], [2.86, 1.33, 56.73], [4.14, 3.54, 54.72], [1.58, 3.55, 53.02], [2.86, 1.33, 50.04], [0.3, 1.33, 48.35], [1.58, 3.54, 46.33], [2.86, 1.33, 44.31], [0.3, 1.33, 42.62], [1.58, 3.55, 39.64], [2.86, 1.33, 37.94], [4.18, 3.54, 35.95], [1.54, 3.51, 33.93], [2.83, 1.37, 32.21]], "relaxed_positions_A": [[0.14, 4.36, 6.73], [1.92, 1.27, 6.74], [3.71, 4.36, 6.73], [4.05, 2.1, 6.83], [1.92, 5.79, 6.84], [-0.21, 2.1, 6.84], [-1.92, 5.55, 6.9], [1.92, 5.56, 9.23], [3.85, 2.22, 9.23], [-1.92, 5.55, 9.31], [-0.01, 2.22, 9.23], [5.77, 3.32, 10.05], [7.68, 0.01, 10.05], [1.92, 3.33, 10.04], [3.85, 0.01, 10.05], [0.0, 0.0, 12.4], [-1.92, 3.33, 12.4], [3.84, 0.0, 12.4], [1.92, 3.33, 12.4], [0.0, 4.44, 13.18], [1.92, 1.11, 13.18], [3.84, 4.44, 13.18], [5.76, 1.11, 13.18], [1.92, 1.11, 15.53], [0.0, 4.44, 15.53], [5.76, 1.11, 15.53], [3.84, 4.44, 15.53], [1.92, 5.55, 16.32], [3.84, 2.22, 16.32], [-1.92, 5.55, 16.32], [0.0, 2.22, 16.32], [3.84, 2.22, 18.67], [1.92, 5.55, 18.67], [0.0, 2.22, 18.67], [-1.92, 5.55, 18.67], [0.0, 0.0, 19.46], [-1.92, 3.33, 19.46], [3.84, 0.0, 19.46], [1.92, 3.33, 19.46], [-1.92, 3.33, 21.81], [0.0, 0.0, 21.81], [1.92, 3.33, 21.81], [3.84, 0.0, 21.81], [1.92, 1.11, 22.59], [0.0, 4.44, 22.59], [5.76, 1.11, 22.59], [3.84, 4.44, 22.59], [-0.01, 4.43, 24.95], [1.92, 1.1, 24.97], [3.88, 4.39, 24.95], [5.75, 1.15, 24.95], [3.82, 2.19, 25.86], [1.94, 5.55, 25.59], [-0.01, 2.22, 25.74], [-1.92, 5.53, 25.75], [2.12, 5.63, 27.88], [3.9, 2.23, 28.32], [-1.97, 5.52, 28.12], [-0.04, 2.18, 28.1], [-1.89, 3.33, 29.01], [0.05, 0.02, 29.01], [1.87, 3.42, 28.82], [0.09, 6.52, 28.83], [0.91, 4.93, 30.38], [0.29, 5.81, 60.42], [-2.27, 5.81, 58.73], [-0.99, 3.59, 56.69], [0.29, 5.81, 54.67], [-2.27, 5.81, 52.97], [-0.99, 3.59, 49.99], [4.13, 3.59, 48.3], [-2.27, 5.81, 46.28], [-0.99, 3.59, 44.26], [4.13, 3.59, 42.57], [-2.27, 5.81, 39.59], [-0.99, 3.59, 37.89], [0.28, 5.87, 35.82], [-2.1, 5.77, 33.83], [-1.0, 3.62, 31.86], [0.29, 1.37, 60.42], [5.42, 1.37, 58.73], [2.85, 5.81, 56.69], [0.29, 1.37, 54.67], [5.41, 1.37, 52.97], [2.85, 5.81, 49.99], [0.29, 5.81, 48.3], [5.41, 1.37, 46.28], [2.85, 5.81, 44.26], [0.29, 5.81, 42.57], [5.41, 1.37, 39.59], [2.85, 5.81, 37.89], [0.27, 1.32, 35.88], [5.35, 1.31, 33.88], [2.78, 5.76, 32.15], [4.14, 3.59, 60.42], [1.57, 3.59, 58.73], [2.85, 1.37, 56.69], [4.13, 3.59, 54.67], [1.57, 3.59, 52.97], [2.85, 1.37, 49.99], [0.29, 1.37, 48.3], [1.57, 3.59, 46.28], [2.85, 1.37, 44.26], [0.29, 1.37, 42.57], [1.57, 3.59, 39.59], [2.85, 1.37, 37.89], [4.16, 3.59, 35.87], [1.5, 3.53, 33.85], [2.82, 1.4, 32.15]], "largest_force_eV_per_A": 0.05}, "notes_on_the_results": {"warnings": ["The slab of GaP carries a field. The values are less sure for that.", "Alone, the slab of GaP has states deep in its gap, as a face that isn't fully reconstructed does. Its bare levels, the dipole and the work may therefore be far from a real surface's, and so may the line-up where the crystals hardly bond.", "Spin–orbit coupling may close or invert Bi₂Te₃'s gap, so its edges may be out by a few tenths of an eV.", "The joined cell has rearranged, moving an atom of Ga in GaP by 2.1 Å, and another search could end elsewhere.", "Alone, the slab of GaP has rearranged, moving an atom of Ga by 2.5 Å. Its bare levels are that slab's, and the work is measured against it.", "The comparison with measurements had no search of the whole zone, and took every spin–orbit shift from r²SCAN, so it doesn't test how the edges of Bi₂Te₃ are found here."], "why_null": "Values of valence_offset_eV, conduction_offset_eV, interface_dipole_eV, alignment and other_endings that aren't known to be sound are left out."}, "run_times": ["structure search with the learned potential PET-MAD and D3 (109 atoms): 202 s on 16 vCPUs (Intel Xeon).", "r²SCAN+rVV10 potentials and edges of a bulk crystal in our DFT code, 2 runs (2 to 5 atoms): 3 to 7 s each on 16 vCPUs (AMD EPYC).", "HSE06 band edges of a bulk crystal in our DFT code, 2 runs (2 to 5 atoms): 8 to 10 s each on 16 vCPUs (AMD EPYC, Intel Xeon).", "r²SCAN+rVV10 relaxation of a slab in our DFT code, 5 runs (45 to 109 atoms): 106 to 1,305 s each on 16 vCPUs (Intel Xeon).", "r²SCAN+rVV10 single point of a slab in our DFT code, 5 runs (45 to 109 atoms): 33 to 279 s each on 16 vCPUs (AMD EPYC, Intel Xeon).", "HSE06 band edges of GaP, at listed points and over the zone, in our DFT code (2 atoms): 10 s on 16 vCPUs (AMD EPYC).", "HSE06 band edges of Bi₂Te₃, at listed points and over the zone, in our DFT code (5 atoms): 14 s on 16 vCPUs (AMD EPYC).", "HSE06 band edges of Bi₂Te₃ over the zone, without and with spin–orbit coupling, each started from r²SCAN, in our DFT code (5 atoms): 174 s on 16 vCPUs (Intel Xeon)."]}